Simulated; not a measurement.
{"film": "amorphous In–Ga–Zn oxide (In:Ga:Zn = 2:1:3)", "defect": "one added O", "method": "Plane-wave PAW DFT in our DFT code, at the one k-point (¼, ¼, ¼) and at the film's own fixed lattice. r²SCAN found the structures, with the middle of a smooth cutoff at 330 eV in the searches and then at 540 eV. HSE06, DD-PBE0 and HISS are single points at those structures, at 510 eV. DD-PBE0 has 1/ε∞ = 0.26 of exact exchange, by the film's calculated ε∞, and HISS is a double range-separated hybrid. An even number of electrons was relaxed without spin, and then tested for a lower magnetic state in r²SCAN, but in the hybrids only at a peroxide's saddles with a narrow gap. \"HSE06, relaxed\" is no single point, but has each structure converged again in HSE06. At each charge DFT relaxed starting structures about the site. Where a first round of those gave a form of the wanted sort, with an even number of electrons, a learned potential proposed more. The lowest form of that sort was taken, which needn't be the lowest in the cell. Where hops were searched, it then settled, step by step, into any lower minimum that it reaches with its charge kept, either over less than 0.2 eV or, if that minimum is no hop away, by a way no higher than its lowest hop. The film wasn't annealed about it. At −2 the added O is an oxide ion like the rest, and is taken to be the one that is left over when all O are matched to the perfect film's sites by the least movement. At 0 two O are bonded, as a peroxide. The first starts lay within about 3.5 Å of the chosen O, and were followed wherever they relaxed to. The charge −1, which has one hole within 4.2 Å of the added O, was searched from their forms. A single hole counts as trapped if two atoms have at least 0.45 of its spin in r²SCAN, by Hirshfeld's moments. r²SCAN tends to spread a hole, and to distort the film too little about it. It may find none where a hybrid would, and the hybrids' single points may bind one too weakly. That, or a missed form, would make the correlation energy U too low. So a hole was also relaxed in HSE06 directly, with the metals pushed back from one O near the defect, and the spin set there. It began from r²SCAN's lowest minimum, or from the form with no hole, and r²SCAN's starts may include its result. In \"HSE06, relaxed\", levels and comparisons between sites take the lower of the two forms, unless that hole went over 4.2 Å away. Where it's over 0.1 eV the lower, those comparisons leave out the other methods' values that involve this charge, as a film's means always do. They leave out those values in every method where HSE06's hole didn't stay at the defect, and r²SCAN's lies over 0.2 eV above one that spread or went elsewhere. A hop moves the defect by over 1.5 Å, or changes which anions are bonded to each other. It keeps its charge all the way, and in r²SCAN has a barrier back of at least 0.15 eV. Ways on which the charge leaves for a band weren't aimed at, and don't count. An oxide ion often moves by pushing on the next, so any O within 3 Å of it may make that move. But where the spare's own place moves no more than 1.5 Å, it's called a rearrangement, and isn't ranked among the ion's hops. A peroxide's paths were searched without spin, so a lower one on which its two holes part would be missed. A hop's barrier is r²SCAN's highest saddle over the start, with no zero-point energy or correction for images. Where it has several, those within 0.1 eV of that one were tested too, and some lower ones, as where its prefactor is large. So was every saddle at which a peroxide's bond is over 1.6 Å long, or shared with a third O, as the hybrids raise those. Its rate adds the waiting time over any of them that lengthens the wait by a quarter or more in some method. An untested one may still be the slowest. A rate is along that one way, and counts no time in any minimum but the start. A hop's end may fall further. A single hop may be undone, so these aren't the activation energies of diffusion. Rates are from harmonic transition-state theory with quantum modes and no thermal expansion, times Skodje and Truhlar's tunnelling factor for a parabolic barrier. A prefactor is one saddle's rate divided by exp(−barrier/kT), so it includes the zero-point energy, which the barrier leaves out. Every method's rate has r²SCAN's prefactor, in which any other mode within 15 cm⁻¹ of zero counts as 15. A hop is a site's lowest of its sort in r²SCAN, even where the defect would sooner ionise. A site has no value where none of that sort was converged, and may have none where its search suggests a lower one, so those that have one needn't be typical. Nor has it one in a method in which the hop is shallow, with a filled level at its start or a counted saddle over the conduction edge or within 0.3 eV of it. Of a site's hops that end with the same sort of bonds among anions, only the lowest counts, and none does where a lower way was left unjoined. Two sites that lead to one form and hop count once. Each quantity is over the sites that have it in all the methods shown, if there are at least four, and a method that lacks over a fifth of its sites isn't shown. Any groups are by the metals about the defect's anion at the start.", "film's_making": "The film is modelled by 7 cubic, periodic and stoichiometric cells of 162 atoms, with no surface and no hydrogen of their own. A learned potential cooled each from a melt, at 10 K/ps from 1,900 to 700 K, at no pressure. 3 more of this film's cells were dropped for beginning to crystallise. r²SCAN relaxed the cells to zero pressure, though a cube keeps a shear stress of about 1 GPa, and aged them: it put a vacancy (neutral, and +2) or a proton at each O, or a hydride beside each metal atom, relaxed, undid that and relaxed again, and kept any form that was over 0.04 eV lower with no O–O or metal–metal bond. A wider search can still find lower ones. A sputtered or ALD film isn't made so, and its structure may differ.", "known_errors": {"hops": "At 14 sites of seven such defects in two compositions, r²SCAN's search was repeated with about twice the starts and paths. Two, of F and Cl in an O's place, found lower starts and hadn't ended. Of the others' 14 lowest barriers, eight stayed within 0.05 eV, and six fell, by 3 to 23%, so a lower hop is often missed. Converged again in cells four times as large, in r²SCAN at the lower cutoff, 13 barriers moved by 0.06 eV (root mean square; 4% of their mean), and one of them by about 20%. Another, which moves 26 atoms, didn't converge there. At the same structures, 94 r²SCAN barriers, none of them O₂'s, differed in VASP by 0.05 eV (root mean square; 4% of their mean), and the oxide ion's by 9%. Against the RPA at the same structures, 131 barriers of F, Cl, N₂ and the oxide ion differed by 8% in r²SCAN, 4% in HSE06, 5% in DD-PBE0 and 14% in HISS (root mean squares, over their mean of 1.3 eV). But 31 of a peroxide were on average 5% under the RPA's in r²SCAN, and 28% over it in HSE06, 33% in DD-PBE0 and 55% in HISS. These defects' prefactors weren't tested, and nor was the harmonic approximation."}, "lab_check": {"hops": "We know of no measured barrier or rate that is surely this defect's, so these values are unchecked."}, "density_g/cm³": 6.06, "sites": "14 in 7 cells, each an O that was chosen at random, apart from its cell's others", "of_which_are_in_a_lower_form_of_their_cell,_to_which_the_defect_led,_and_needn't_be_typical": 3, "sites_at_which_a_hop_was_found,_by_charge": {"−2": 14, "0": 14}, "the barrier of the lowest hop found at charge −2 (the spare oxide ion moves on), in eV": {"sites": 10, "mean": {"r²SCAN": 0.88, "HSE06": 0.92, "DD-PBE0": 0.93, "HISS": 1.0, "HSE06, relaxed": 0.92}, "standard_deviation": {"r²SCAN": 0.4, "HSE06": 0.42, "DD-PBE0": 0.43, "HISS": 0.49, "HSE06, relaxed": 0.42}, "least": {"r²SCAN": 0.23, "HSE06": 0.22, "DD-PBE0": 0.22, "HISS": 0.17, "HSE06, relaxed": 0.22}, "most": {"r²SCAN": 1.52, "HSE06": 1.6, "DD-PBE0": 1.61, "HISS": 1.76, "HSE06, relaxed": 1.59}, "note": "Those that have it needn't be typical. At 2 of them, in some method and with electrons at the conduction edge, the defect may sooner change its charge."}, "log10 of the rate per second of the lowest hop found at charge −2 (the spare oxide ion moves on), at 100 °C": {"sites": 10, "mean": {"r²SCAN": 1.1, "HSE06": 0.6, "DD-PBE0": 0.5, "HISS": -0.4, "HSE06, relaxed": 0.6}, "standard_deviation": {"r²SCAN": 5.0, "HSE06": 5.2, "DD-PBE0": 5.2, "HISS": 5.9, "HSE06, relaxed": 5.1}}, "log10 of the rate per second of the lowest hop found at charge −2 (the spare oxide ion moves on), at 250 °C": {"sites": 10, "mean": {"r²SCAN": 4.5, "HSE06": 4.1, "DD-PBE0": 4.1, "HISS": 3.5, "HSE06, relaxed": 4.1}, "standard_deviation": {"r²SCAN": 3.5, "HSE06": 3.6, "DD-PBE0": 3.6, "HISS": 4.1, "HSE06, relaxed": 3.6}}, "log10 of the rate per second of the lowest hop found at charge −2 (the spare oxide ion moves on), at 400 °C": {"sites": 10, "mean": {"r²SCAN": 6.3, "HSE06": 6.0, "DD-PBE0": 6.0, "HISS": 5.6, "HSE06, relaxed": 6.0}, "standard_deviation": {"r²SCAN": 2.7, "HSE06": 2.8, "DD-PBE0": 2.8, "HISS": 3.1, "HSE06, relaxed": 2.8}}, "the barrier of the lowest hop found at charge 0 (the O–O bond passes to another pair of O), in eV": {"sites": 12, "mean": {"r²SCAN": 1.09, "HSE06": 1.53, "DD-PBE0": 1.57, "HISS": 1.88, "HSE06, relaxed": 1.53}, "standard_deviation": {"r²SCAN": 0.17, "HSE06": 0.17, "DD-PBE0": 0.18, "HISS": 0.2, "HSE06, relaxed": 0.18}, "least": {"r²SCAN": 0.83, "HSE06": 1.33, "DD-PBE0": 1.38, "HISS": 1.69, "HSE06, relaxed": 1.32}, "most": {"r²SCAN": 1.41, "HSE06": 1.86, "DD-PBE0": 1.9, "HISS": 2.27, "HSE06, relaxed": 1.87}, "note": "At 12 of them, in some method and with electrons at the conduction edge, the defect may sooner change its charge."}, "log10 of the rate per second of the lowest hop found at charge 0 (the O–O bond passes to another pair of O), at 100 °C": {"sites": 12, "mean": {"r²SCAN": -1.0, "HSE06": -6.9, "DD-PBE0": -7.4, "HISS": -11.7, "HSE06, relaxed": -6.9}, "standard_deviation": {"r²SCAN": 2.3, "HSE06": 2.3, "DD-PBE0": 2.4, "HISS": 2.7, "HSE06, relaxed": 2.4}}, "log10 of the rate per second of the lowest hop found at charge 0 (the O–O bond passes to another pair of O), at 250 °C": {"sites": 12, "mean": {"r²SCAN": 3.1, "HSE06": -1.1, "DD-PBE0": -1.5, "HISS": -4.5, "HSE06, relaxed": -1.1}, "standard_deviation": {"r²SCAN": 1.7, "HSE06": 1.7, "DD-PBE0": 1.7, "HISS": 2.0, "HSE06, relaxed": 1.7}}, "log10 of the rate per second of the lowest hop found at charge 0 (the O–O bond passes to another pair of O), at 400 °C": {"sites": 12, "mean": {"r²SCAN": 5.4, "HSE06": 2.1, "DD-PBE0": 1.8, "HISS": -0.5, "HSE06, relaxed": 2.2}, "standard_deviation": {"r²SCAN": 1.4, "HSE06": 1.3, "DD-PBE0": 1.3, "HISS": 1.6, "HSE06, relaxed": 1.4}}}